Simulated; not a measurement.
{"material": "P6₃/mmc NbSe₂(0001) on P6₃/mmc LiO(0001)", "family": "metals on semiconductors and insulators", "design": {"substrate": "LiO", "film": "NbSe2", "fit": 1}, "method": "One abrupt interface between two stoichiometric slabs in vacuum, at 0 K, with the film strained to the substrate. Each crystal was relaxed beforehand in r²SCAN+rVV10 in VASP. The learned potential PET-MAD ranked its faces and endings, and with D3 chose the arrangement, and but for a ferromagnet set the film's thinning and inner displacements and each slab's far face, which DFT holds as they are. r²SCAN+rVV10 in our DFT code (PAW, 480 eV, dipole correction) relaxed up to 6 Å on each side of the interface, and the same atoms of each slab alone, for up to three pairs of endings. The values are those of the pair with the highest work of separation less what its two cuts cost in the potential. Band edges are those of the unstrained bulk crystals in HSE06, plus any spin–orbit shift from r²SCAN in VASP, lined up by the atoms' potentials in each slab's middle, and followed to the interface along any field there.", "check_against_measurements": {"summary": "The barriers were compared with published measurements on 249 pairs, whatever face was measured and with a pair's two barriers related by its measured gap, and were 0.45 eV off for electrons and 0.53 for holes (root mean square), with the largest misses on wide gaps. Their differences between two substrates under one metal beat predicting none, though for electrons only narrowly without the gaps of over 5 eV, but those between two metals on one substrate didn't: they were 0.44 eV off against 0.38, though 70% of those measured at 0.2 eV or more had the right sign. The works were compared with those of 62 pairs, mostly from liquid drops on ceramics or glass and then raised by 28% (the median by which the solid metals' calculated surface energies exceed their liquids' measured surface tensions), and were 0.76 J/m² too high on average, most of all on nitrides, SiC and diamond, and their differences were worse than predicting none (1.04 against 0.54 J/m²). The dipole is unchecked. Where two metals' barriers were calculated to differ by 0.65 eV or more, the measured difference was typically a third of that, so a ranking of metals is the calculation's, and may not hold in real contacts. The 25 electron barriers that were calculated at 0.6 eV or less, with 1.5 eV or more for holes, were 0.5 eV too low on average. About a fifth of the library was added after this comparison: most of its magnets, ordered alloys and semimetals, every crystal of over 24 atoms, and those with Pr, Nd or a noble gas. Eleven electron barriers with those metals, seven of them Cr's, were then 0.77 eV off, or 0.43 without Cr on BN, which was 2.2 eV too low. Three more were stopped unfinished.", "properties": {"electron barrier": {"bar": "missed, with an error in a change of substrate of 0.63 eV, against a bar of 0.40 and 1.31 for predicting no change", "least_change_taken_as_resolved": "0.65 eV"}, "hole barrier": {"bar": "missed, with an error in a change of substrate of 0.80 eV, against a bar of 0.40 and 1.71 for predicting no change", "least_change_taken_as_resolved": "0.8 eV"}}, "failed": {"a barrier's change between two metals on one substrate": "an error of 0.44 eV, against a bar of 0.40 and 0.38 for predicting no change", "work of separation": "an error in a change of 1.04 J/m², against a bar of 0.45 and 0.54 for predicting no change"}}, "known_limit": "Against measurements of liquid metals on crystals with a gap, this method's works of separation did worse than predicting no change. They are those of ideal, clean faces, and can be many times the measured ones, above all on diamond, SiC and nitrides.", "warnings": ["LiO's bare levels, and so the dipole, are those of its partly filled plane, and may be far from a real surface's.", "Nothing tests whether the two crystals would react, or whether this interface could be grown. Other faces, endings or oxygen contents can give very different values."], "substrate": {"formula": "LiO", "space_group": "P6_3/mmc", "lattice_lengths_A": [3.1, 3.1, 7.562], "face": "(0001)", "cells_in_the_ending": 2, "outer_planes_before_relaxing": "Li, O₂ at 1.1 Å, Li₂ at 1.9 Å, O₂ at 2.7 Å", "hse06_gap_eV": 4.36, "spin_orbit_coupling_included": false, "bare_ionisation_energy_eV": 4.11, "bare_electron_affinity_eV": -0.25}, "film": {"formula": "NbSe2", "space_group": "P6_3/mmc", "lattice_lengths_A": [3.467, 3.467, 12.687], "face": "(0001)", "cells_in_the_ending": 1, "outer_planes_before_relaxing": "Se, Nb at 1.7 Å", "bare_work_function_eV": 5.87}, "fit": "3 cells of NbSe₂(0001) on 4 of LiO(0001), with [01-10] along [11-20], in 33.3 Å² and 98 atoms; the film is strained by +3.3% and +3.3% in the plane and −2.3% along its normal", "values": {"electron_barrier_eV": 3.27, "hole_barrier_eV": 1.09, "work_of_separation_J_per_m2": 0.63, "shortest_distance_across_A": 2.74, "interface_dipole_eV": 2.85}, "standard_errors": {}, "definitions": {"electron_barrier_eV": "The substrate's conduction edge less the Fermi level.", "hole_barrier_eV": "The Fermi level less the substrate's valence edge.", "work_of_separation_J_per_m2": "The energy to part the interface into two relaxed slabs, with the film still strained.", "shortest_distance_across_A": "The shortest distance between an atom of the substrate and one of the film.", "interface_dipole_eV": "How far joining raises the film's levels against the substrate's, from where a common vacuum level puts them."}, "search": ["the learned potential PET-MAD, with D3's dispersion, relaxed 32 placings, and has a work of separation of 0.86 J/m² for this one", "LiO(0001) is made neutral by a partly filled outer plane, and ends, before relaxing and in 2 cells of its face, in Li, O₂ at 1.1 Å, Li₂ at 1.9 Å, O₂ at 2.7 Å", "NbSe₂ ends, before relaxing and in one cell of its face, in Se, Nb at 1.7 Å"], "other_endings": [], "bonding": "shortest distance across 2.74 Å (Se–Li, the film's atom first); contacts within 1.17 times their covalent radii and 0.7 Å of both atoms' shortest: Se–Li 12.0 per nm² at 2.74–2.87 Å", "structure": {"cell_A": [[-6.201, 0.0, 0.0], [3.1, -5.37, 0.0], [0.0, 0.0, 43.2]], "symbols": "Li O O Li Li O O Li Li O O Li Li O O Li Li O O Li Li O O Li Li O O Li Li O O Li Li O O Li Li O O Li Li O O Li Li O O Li Li O O Li Li O O Li Li O O Li Li O O Li Li O O Li Li O O Li Li O O Li Li O O Li Se Nb Se Se Nb Se Se Nb Se Se Nb Se Se Nb Se Se Nb Se", "substrate_atoms": 80, "positions_from_the_learned_potential_A": [[1.52, -2.71, 6.83], [-1.48, -0.86, 7.57], [-3.14, -3.61, 7.41], [-0.08, -1.84, 8.32], [-1.46, -4.42, 8.1], [-1.53, -0.89, 9.09], [-3.13, -3.59, 8.94], [-4.64, -2.68, 10.11], [-1.56, -2.69, 10.12], [-0.0, -1.79, 11.23], [-1.55, -4.48, 11.23], [-1.55, -0.9, 12.0], [-3.1, -3.58, 12.0], [-0.0, -1.79, 12.77], [-1.55, -4.48, 12.77], [1.55, -2.69, 13.89], [-1.55, -2.69, 13.89], [-1.55, -0.9, 15.01], [-3.1, -3.58, 15.01], [-0.0, -1.79, 15.78], [-1.55, -4.48, 15.78], [-1.55, -0.9, 16.55], [-3.1, -3.58, 16.55], [1.55, -2.69, 17.67], [-1.55, -2.69, 17.67], [-0.0, -1.79, 18.79], [-1.55, -4.48, 18.79], [-1.55, -0.9, 19.56], [-3.1, -3.58, 19.56], [-0.0, -1.79, 20.31], [-1.55, -4.48, 20.3], [1.52, -2.7, 21.48], [-1.54, -2.68, 21.49], [-1.57, -0.91, 22.58], [-3.08, -3.57, 22.46], [0.07, -1.75, 23.53], [-1.62, -4.52, 23.29], [-1.62, -0.94, 24.09], [-3.05, -3.56, 23.97], [-1.63, -2.73, 24.91], [-0.03, -0.02, 6.83], [0.07, -3.54, 7.57], [-4.69, -0.92, 7.41], [1.47, -4.53, 8.32], [-3.01, -1.73, 8.1], [0.02, -3.57, 9.09], [-4.68, -0.91, 8.94], [-3.09, -5.37, 10.11], [-3.11, -0.01, 10.12], [1.55, -4.48, 11.23], [-3.1, -1.79, 11.23], [-0.0, -3.58, 12.0], [-4.65, -0.9, 12.0], [1.55, -4.48, 12.77], [-3.1, -1.79, 12.77], [0.0, 0.0, 13.89], [-3.1, 0.0, 13.89], [-0.0, -3.58, 15.01], [-4.65, -0.9, 15.01], [1.55, -4.48, 15.78], [-3.1, -1.79, 15.78], [-0.0, -3.58, 16.55], [-4.65, -0.9, 16.55], [0.0, 0.0, 17.67], [-3.1, 0.0, 17.67], [1.55, -4.48, 18.79], [-3.1, -1.79, 18.79], [-0.0, -3.58, 19.56], [-4.65, -0.9, 19.56], [1.55, -4.48, 20.31], [-3.1, -1.79, 20.3], [-0.02, -0.02, 21.48], [0.01, -5.37, 21.49], [-0.03, -3.6, 22.53], [-4.63, -0.89, 22.47], [1.62, -4.44, 23.51], [-3.17, -1.83, 23.31], [-0.07, -3.62, 24.05], [-4.59, -0.86, 23.98], [-3.15, -0.03, 24.91], [-1.05, -5.3, 36.37], [-5.18, -1.72, 34.74], [-1.05, -5.3, 33.14], [-3.13, -1.72, 30.26], [-5.2, -1.69, 28.66], [-3.12, -1.72, 27.04], [-1.05, -1.72, 36.37], [-2.08, -3.51, 34.74], [-1.05, -1.72, 33.14], [-0.01, -3.51, 30.26], [-2.09, -3.53, 28.68], [-0.02, -3.51, 27.05], [-4.15, -3.51, 36.37], [1.02, -5.3, 34.74], [-4.15, -3.51, 33.14], [-3.12, -5.3, 30.29], [1.04, -5.3, 28.67], [-3.11, -5.29, 27.02]], "relaxed_positions_A": [[1.52, -2.71, 6.83], [-1.48, -0.86, 7.57], [-3.14, -3.61, 7.41], [-0.08, -1.84, 8.32], [-1.46, -4.42, 8.1], [-1.53, -0.89, 9.09], [-3.13, -3.59, 8.94], [-4.64, -2.68, 10.11], [-1.56, -2.69, 10.12], [0.0, -1.79, 11.23], [-1.55, -4.48, 11.23], [-1.55, -0.9, 12.0], [-3.1, -3.58, 12.0], [0.0, -1.79, 12.77], [-1.55, -4.48, 12.77], [1.55, -2.69, 13.89], [-1.55, -2.69, 13.89], [-1.55, -0.9, 15.01], [-3.1, -3.58, 15.01], [0.0, -1.79, 15.78], [-1.55, -4.48, 15.78], [-1.55, -0.9, 16.55], [-3.1, -3.58, 16.55], [1.55, -2.69, 17.67], [-1.55, -2.69, 17.67], [0.0, -1.79, 18.79], [-1.55, -4.48, 18.79], [-1.55, -0.9, 19.56], [-3.1, -3.58, 19.56], [-0.0, -1.79, 20.32], [-1.55, -4.48, 20.31], [1.52, -2.7, 21.46], [-1.52, -2.67, 21.48], [-1.56, -0.9, 22.62], [-3.08, -3.57, 22.5], [0.07, -1.75, 23.54], [-1.6, -4.5, 23.29], [-1.61, -0.93, 24.13], [-3.04, -3.55, 24.0], [-1.61, -2.72, 24.96], [-0.03, -0.02, 6.83], [0.07, -3.54, 7.57], [-4.69, -0.92, 7.41], [1.47, -4.53, 8.32], [-3.01, -1.73, 8.1], [0.02, -3.57, 9.09], [-4.68, -0.91, 8.94], [-3.09, -5.37, 10.11], [-3.11, -0.01, 10.12], [1.55, -4.48, 11.23], [-3.1, -1.79, 11.23], [0.0, -3.58, 12.0], [-4.65, -0.9, 12.0], [1.55, -4.48, 12.77], [-3.1, -1.79, 12.77], [0.0, 0.0, 13.89], [-3.1, 0.0, 13.89], [0.0, -3.58, 15.01], [-4.65, -0.9, 15.01], [1.55, -4.48, 15.78], [-3.1, -1.79, 15.78], [0.0, -3.58, 16.55], [-4.65, -0.9, 16.55], [0.0, 0.0, 17.67], [-3.1, 0.0, 17.67], [1.55, -4.48, 18.79], [-3.1, -1.79, 18.79], [0.0, -3.58, 19.56], [-4.65, -0.9, 19.56], [1.55, -4.48, 20.32], [-3.1, -1.79, 20.31], [-0.02, -0.02, 21.46], [0.02, -5.36, 21.48], [-0.02, -3.59, 22.58], [-4.63, -0.88, 22.51], [1.62, -4.44, 23.52], [-3.15, -1.82, 23.31], [-0.06, -3.61, 24.09], [-4.59, -0.86, 24.01], [-3.14, -0.03, 24.96], [-1.04, -5.26, 36.58], [-5.17, -1.68, 34.95], [-1.04, -5.26, 33.35], [-3.13, -1.72, 30.35], [-5.21, -1.71, 28.75], [-3.13, -1.72, 27.11], [-1.04, -1.68, 36.58], [-2.07, -3.47, 34.95], [-1.04, -1.68, 33.35], [-0.03, -3.51, 30.35], [-2.1, -3.53, 28.76], [-0.03, -3.51, 27.12], [-4.14, -3.47, 36.58], [1.03, -5.26, 34.95], [-4.14, -3.47, 33.35], [-3.13, -5.31, 30.37], [1.02, -5.3, 28.76], [-3.13, -5.3, 27.1]], "largest_force_eV_per_A": 0.045}, "run_times": ["structure search with the learned potential PET-MAD and D3 (98 atoms): 192 s on 16 vCPUs (AMD EPYC).", "r²SCAN+rVV10 potentials and edges of a bulk crystal in our DFT code (8 atoms): 4 s on 16 vCPUs (AMD EPYC).", "HSE06 band edges of a bulk crystal in our DFT code (8 atoms): 3 s on 16 vCPUs (AMD EPYC).", "r²SCAN+rVV10 relaxation of a slab in our DFT code, 3 runs (18 to 98 atoms): 22 to 185 s each on 16 vCPUs (AMD EPYC).", "r²SCAN+rVV10 single point of a slab in our DFT code, 3 runs (18 to 98 atoms): 15 to 127 s each on 16 vCPUs (AMD EPYC, Intel Xeon)."]}